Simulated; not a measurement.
{"formula": "Ba3CeInS6", "space_group": "R-3c", "property": "orbital make-up of the electronic states", "method": {"name": "r²SCAN+rVV10, with Löwdin's projections of the states", "program": "our DFT code", "known_error": "In our tests on 61 crystals, our DFT code and VASP agreed within 0.05 eV on a centre and 1 point on a share nine times in ten, but another choice of orbitals often changes a share by 10 to 60% of itself, and typically moves a centre by 0.1 eV, or by 0.3 for an early metal's d and 0.7 for a metal's p."}, "notes": ["Our DFT code projects the states on free atoms' orbitals, made orthogonal by Löwdin's method, and our own script averages over energy, so counts and shares are approximate.", "A shell's centre is the mean energy of the middle 80% of its filled states, over all its element's atoms, and its marks are the means around their 10% and 90% points. Its count includes its share of the bonds, so a formally empty shell has one too.", "Energies are from the valence-band top, and states are counted down to −12 eV, or −17 for Ba 5p, Ce 5d, In 5s, In 5p and S 3p. A shell may have gaps between its marks, so its centre is a mean and needn't be a level. Weight in a distant band can pull a mark far out, and the centre too.", "The shares of the highest filled and the lowest empty state are means over any states that are degenerate with them. Those within 0.3 eV can differ, since a flatter band nearby can outweigh that state.", "The rest of the states lies in shells that aren't named, such as most elements' outer s, or in no orbital, as between the atoms. Most metals' empty p shells aren't projected on, so their neighbours' counts and shares take in part of that weight.", "The empty d shell of Ba is projected on for the shares, and not for the counts.", "The d shells of Ba and Ce are wide enough to take in part of the neighbours' states, so their weight in the filled states can be too high.", "These states are calculated without spin–orbit coupling, which would split Ba 5p, Ce 4f and In 5p.", "The remaining notes are on the crystal's structure and ground state.", "r²SCAN leaves the 4f electron of trivalent Ce at the Fermi level, which can make an insulator a metal. A partly filled 4f shell has several states in r²SCAN, and a calculation can end in one that is up to 0.1 eV per atom above the lowest.", "r²SCAN+rVV10 can choose the wrong magnetic order, or give one to a crystal that really has none."], "caution": "The crystal's structure or ground state is in some doubt; see the notes after the results.", "structure": {"cell": {"a": 12.136, "c": 14.048}, "sites": [["Ba", "18e", 0.3795, 0, 0.25], ["Ce", "6a", 0, 0, 0.25], ["In", "6b", 0, 0, 0], ["S", "36f", 0.028, 0.1866, 0.3869]], "relaxed_in": "r²SCAN+rVV10", "starting_structure": "a guess, made by putting other elements into another crystal's structure, and relaxing or resizing it with learned potentials"}, "values": {"filled_shells": {"Ba 5p": {"electrons_per_atom": 6.0, "centre_eV": -13.52, "lower_mark_eV": -14.2, "upper_mark_eV": -12.3}, "Ce 5d": {"electrons_per_atom": 1.8, "centre_eV": null, "lower_mark_eV": null, "upper_mark_eV": -2.6}, "Ce 4f": {"electrons_per_atom": 1.2, "centre_eV": -0.34, "lower_mark_eV": -2.6, "upper_mark_eV": 0.0}, "In 5s": {"electrons_per_atom": 0.9, "centre_eV": -7.5, "lower_mark_eV": -13.7, "upper_mark_eV": -6.3}, "In 5p": {"electrons_per_atom": 1.6, "centre_eV": null, "lower_mark_eV": null, "upper_mark_eV": -3.6}, "S 3p": {"electrons_per_atom": 5.1, "centre_eV": -3.08, "lower_mark_eV": -4.7, "upper_mark_eV": -2.1}}, "shares_within_0.3_eV_of_the_valence_band_top_percent": {"Ce 4f": 97, "S 3p": 2, "Ba 5d": 1}, "shares_within_0.3_eV_of_the_conduction_band_bottom_percent": {"Ce 4f": 79, "Ba 5d": 8, "S 3p": 4, "Ce 5d": 4, "In 5s": 3, "the rest": 3}, "shares_of_the_highest_filled_state_percent": {"Ce 4f": 98, "S 3p": 2}, "shares_of_the_lowest_empty_state_percent": {"In 5s": 38, "S 3p": 10, "Ba 5d": 10, "Ce 5d": 7, "Ce 4f": 2, "the rest": 32}}, "ground_state": {"method": "r²SCAN+rVV10", "program": "our DFT code", "energy_above_hull_meV_per_atom": 0, "magnetic_order": "antiferromagnetic", "kind_of_order_is_decided_in_this_method": false}, "notes_on_the_results": {"notes": ["Part of Ce 5d lies far down, among the s bands, which pull its lower mark down to −12.9 eV, and can pull its centre too, which comes out at −4.80 eV, so neither is given as a value.", "Part of In 5p lies far down, among the s bands, which pull its lower mark down to −14.1 eV, and can pull its centre too, which comes out at −7.50 eV, so neither is given as a value.", "The highest energy at which Ba 5p holds most of the states is −12.96 eV, with no empty range between that and the next filled states.", "The remaining notes are on the crystal's structure and ground state.", "The magnetic order is undecided, since the states that were compared may fill their orbitals differently.", "Beside the open 4f shell of trivalent Ce, the gap in r²SCAN+rVV10 usually opens at the 4f levels, and one of this size was typically a third of HSE06's in our tests."]}, "run_times": {"this_property": ["Our DFT code, r²SCAN+rVV10 single point with density of states, 4 runs (22 atoms, 7×7×7 k-mesh for the density of states, spin-polarised): from 1.9 min (3×3×3 k-mesh) to 6.6 min (4×4×4 k-mesh) on 16 vCPUs, summing to 15 min.", "Of these, the runs added for the analysis of the shells (methods run: r²SCAN+rVV10) used 2.3 vCPU-hours.", "Of these, the runs added for the analysis of the band edges (methods run: r²SCAN+rVV10) used 1.8 vCPU-hours.", "A calculation may also rest on runs that weren't added for it."]}}